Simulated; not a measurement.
{"property": "segregation of a dopant, solute or vacancy to a planar fault", "host": "SiC", "host_structure": "4H", "fault": "stacking fault (4,1) on (0 0 0 1)", "guest": "O on a site of C, neutral", "series": ["Guests on sites of C at the stacking fault (4,1) on (0 0 0 1) in 4H-SiC"], "definition": "A segregation energy is that of the cell with the guest at a site, less that with it at the reference, 9.8 Å from the fault's middle. A negative one means that the fault binds the guest. The fault's numbers are Zhdanov's, counted towards the Si face. The record is for this charge alone, which needn't be the stable one. The perfect crystal has two unlike sites, and the reference is the lower, which is cubic. Far from the fault the hexagonal one lies 0.150 eV higher in r²SCAN, and that much of such a site's energy isn't the fault's doing.", "method": "r²SCAN in VASP 6.6.1, with plane waves and PAW, in a fixed periodic cell of 216 sites, in which the faults lie 23 Å apart and the guest 10.7 Å from its images. The learned potential PET-MAD, which knows no charge, relaxed 24 starts, with the guest or its neighbours pushed off each site. r²SCAN relaxed every atom, from each ideal site, and from six pushes of the guest or a neighbour, shaken and without symmetry. It took the PAW files C, Si and O, and our own optimiser moved the atoms. Any Bader charges are critic2's, on VASP's grid, and any moments are within the PAW spheres. The plane waves had a cutoff of 500 eV, with Gaussian smearing of 0.01 eV, and energies are taken to zero width. The k-mesh was 2×2×1, shifted off Γ. Each final structure was run with and without spin, unless it had closed shells and a gap of over 0.4 eV, and the lower state kept. HSE06 and PBEsol repeated the main sites as single points on r²SCAN's structures, at 500 and 500 eV. The structures were scaled by 1.001 for PBEsol, which brings the pure host to that functional's own volume. HSE06 began from r²SCAN's spin, at the one k-point (¼, ¼, ¼) and with a coarser grid for the orbitals, and its energies add r²SCAN's change from those to its own mesh and grid. There is no spin–orbit coupling, and no vibration or temperature. Neighbours are listed out to 2.30 Å, or to 1.22 times the nearest one's distance if that is more. The clean fault's and the perfect crystal's values are from smaller cells, with their own meshes and cutoffs.", "known_errors": "No segregation energy has been checked against a measurement. Wider or longer cells moved ten guests' energies by 0.003 eV (3%) on average, and at most by 0.019. A search with about three times the starts, and harder shakes, changed one of 32 cases drawn at random by over 0.01 eV: an interstitial H, by 0.08. None of those guests had a lone pair. Any checks and tests that are quoted were made in another program, our DFT code, on like cells. On 33 cases in semiconductors, the two programs' segregation energies differed on average by 0.005 eV (2%) in r²SCAN and 0.004 (2%) in HSE06, and at most by 0.04 of 1.5 eV.", "doubts": ["Some of these results are doubtful; see the notes after them."], "agreement": "The methods agree on the sign. They span 0.32, or 103% of their mean size.", "sites": [{"height_ang": -0.32, "r2SCAN": {"without_the_guest": {"stacking": "cubic", "neighbours_ang": "3 Si at 1.883, 1 Si at 1.888"}, "neighbours_ang": "1 Si at 1.867, 2 Si at 1.873", "move_off_the_site_ang": 0.29, "bader_charge_e": -1.7, "gap_on_a_mesh_that_misses_the_band_edges_eV": 0.53}}, {"height_ang": 2.19, "r2SCAN": {"without_the_guest": {"stacking": "cubic", "neighbours_ang": "4 Si at 1.886"}, "neighbours_ang": "3 Si at 1.876", "move_off_the_site_ang": 0.28, "bader_charge_e": -1.7, "gap_on_a_mesh_that_misses_the_band_edges_eV": 0.46}}, {"height_ang": -2.83, "r2SCAN": {"without_the_guest": {"stacking": "cubic", "neighbours_ang": "3 Si at 1.883, 1 Si at 1.888"}, "neighbours_ang": "1 Si at 1.852, 2 Si at 1.874", "move_off_the_site_ang": 0.29, "bader_charge_e": -1.7, "gap_on_a_mesh_that_misses_the_band_edges_eV": 0.55}}, {"height_ang": 4.72, "r2SCAN": {"without_the_guest": {"stacking": "hexagonal", "neighbours_ang": "3 Si at 1.884, 1 Si at 1.893"}, "neighbours_ang": "1 Si at 1.725, 1 Si at 1.774, 1 Si at 1.926", "move_off_the_site_ang": 0.74, "bader_charge_e": -1.7, "gap_on_a_mesh_that_misses_the_band_edges_eV": 1.03}}, {"height_ang": 9.75, "role": "the reference", "stands_at_eV": 0.0, "r2SCAN": {"without_the_guest": {"stacking": "cubic", "neighbours_ang": "4 Si at 1.885"}, "neighbours_ang": "2 Si at 1.676", "move_off_the_site_ang": 0.71, "bader_charge_e": -1.7, "gap_on_a_mesh_that_misses_the_band_edges_eV": 1.42}}, {"height_ang": -10.38, "r2SCAN": {"without_the_guest": {"stacking": "hexagonal", "neighbours_ang": "3 Si at 1.882, 1 Si at 1.893"}, "neighbours_ang": "1 Si at 1.724, 1 Si at 1.755, 1 Si at 1.965", "move_off_the_site_ang": 0.72, "bader_charge_e": -1.7, "gap_on_a_mesh_that_misses_the_band_edges_eV": 1.05}}], "relaxation_volume_at_the_reference_from_the_cell's_pressure_r2SCAN_ang3": 2.8, "clean_fault_r2SCAN": {"energy_mJ_per_m2": 15.2, "expansion_along_the_normal_ang": -0.001, "volume_for_each_site_ang3": 10.31}, "perfect_crystal_r2SCAN": {"space_group": "P6_3mc (186)", "unstrained_cell_to_which_the_indices_refer": {"a_ang": 3.076, "b_ang": 3.076, "c_ang": 10.071, "alpha": 90.0, "beta": 90.0, "gamma": 120.0}, "bulk_modulus_at_fixed_shape_and_sites_GPa": 228, "unstrained_gap_on_its_own_denser_mesh_eV": 2.61}, "structures_r2SCAN": {"about": "The atoms are those nearest the guest, in Å from it, with z along the fault's normal.", "cell_ang": [[9.228, -5.328, 0.0], [0.0, 10.655, 0.0], [0.0, 0.0, 22.658]], "at_a_height_of_-0.32_ang": ["O 0.000 0.000 0.000", "Si 1.374 1.032 0.728", "Si -0.199 0.115 -1.858", "Si -0.208 -1.713 0.729", "Si -2.188 1.264 0.889", "C 2.851 0.130 0.091", "C 1.313 -2.535 0.091", "C 1.325 -0.765 -2.422", "C 1.280 1.012 2.583", "C -1.749 -0.749 -2.390", "C -0.226 1.889 -2.390", "C 1.287 2.770 0.094", "C -0.238 -1.617 2.584", "C -1.758 -2.502 0.094", "C -3.353 0.104 0.076", "C -1.768 2.852 0.075", "C -1.776 1.023 2.665", "Si 2.847 -1.644 0.717", "Si 2.862 0.128 -1.796", "Si 1.320 -2.544 -1.796"], "at_the_reference": ["O 0.000 0.000 0.000", "Si 0.001 0.435 -1.618", "Si 0.001 -1.364 0.974", "Si -1.383 1.586 1.151", "Si 1.388 1.587 1.152", "C -1.568 -2.149 0.402", "C -1.567 -0.364 -2.157", "C 1.570 -2.148 0.402", "C 1.570 -0.364 -2.156", "Si -1.553 -2.128 -1.490", "Si 1.555 -2.128 -1.490", "C -2.955 0.598 0.436", "C 2.959 0.598 0.437", "C 0.002 2.276 -2.040", "C 0.001 -1.165 2.869", "Si -3.048 0.564 -1.458", "Si 3.051 0.564 -1.458", "Si -3.053 -1.191 1.052", "Si 3.056 -1.191 1.052"]}, "notes_on_the_results": {"doubts": ["The lowest form found isn't the same at every site, so a lower one may have been missed at some.", "Every method takes the structures that r²SCAN prefers. At one or more sites, HSE06 probably prefers another form, so from its own lowest structures its energies would differ.", "The guest or a neighbour lies off its site at the reference, and some sites have another form or direction, which feels its images differently. In five such cases, our DFT code's r²SCAN energies in a cell with twice the sites differed by 0.01 to 0.04 eV (2 to 28%) at the main site, and by up to 0.09 eV at others."]}, "run_times": ["r²SCAN relaxation of the perfect crystal, in VASP (8 atoms): 614 s on 16 vCPUs (AMD EPYC).", "r²SCAN relaxation of a fault, with single points of it and of the perfect crystal, in VASP (18 atoms): 239 s on 32 vCPUs (AMD EPYC).", "a search of a guest's sites and forms on the learned potential PET-MAD (216 atoms): 129 s on 16 vCPUs (AMD EPYC).", "r²SCAN runs of the wide cell without a guest, in VASP, 2 runs (216 atoms): 437 to 3,154 s each on 32 vCPUs (AMD EPYC).", "r²SCAN relaxation and single point of a guest at one site, in VASP, 42 runs (216 atoms): 4,483 to 18,196 s each on 32 vCPUs (AMD EPYC, Intel Xeon).", "HSE06 single points on r²SCAN's structures, in VASP, 3 runs (216 atoms): 1,245 to 1,727 s each on 32 vCPUs (AMD EPYC).", "PBEsol search for the perfect crystal's volume, in VASP (8 atoms): 41 s on 16 vCPUs (AMD EPYC).", "PBEsol single points on r²SCAN's structures, in VASP, 3 runs (216 atoms): 332 to 836 s each on 32 vCPUs (AMD EPYC, Intel Xeon)."]}